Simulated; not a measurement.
{"material": "Pm-3m TiRu(111) on P6₃/mmc Na₃P(0001)", "family": "metals on semiconductors and insulators", "design": {"substrate": "Na3P", "film": "TiRu", "fit": 1}, "method": "One abrupt interface between two stoichiometric slabs in vacuum, at 0 K, with the film strained to the substrate. Indices are on the axes of each space group's standard setting. Each crystal was relaxed beforehand in r²SCAN+rVV10 in VASP. The learned potential PET-MAD ranked its faces and endings, and with D3 chose the arrangement, and but for magnetic metals and some other magnets set the film's thinning and inner displacements and each slab's far face, which DFT holds as they are. r²SCAN+rVV10 in our DFT code (PAW, 480 eV, dipole correction) relaxed up to 6 Å on each side of the interface, and the same atoms of each slab alone, for up to three pairs of endings. The values are those of the pair with the highest work of separation less the cost of its two cuts, which is the potential's less what the bare slabs gain in DFT. Band edges are those of the unstrained bulk crystals in HSE06, plus any spin–orbit shift from r²SCAN in VASP, lined up by the atoms' potentials in each slab's middle, and followed to the interface along any field there.", "check_against_measurements": {"summary": "The barriers were compared with published measurements on 249 pairs, whatever face was measured and with a pair's two barriers related by its measured gap, and were 0.45 eV off for electrons and 0.53 for holes (root mean square), with the largest misses on wide gaps. Their differences between two substrates under one metal beat predicting none, though for electrons only narrowly without the gaps of over 5 eV, but those between two metals on one substrate didn't: they were 0.44 eV off against 0.38, though 70% of those measured at 0.2 eV or more had the right sign. The works were compared with those of 62 pairs, mostly from liquid drops on ceramics or glass and then raised by 28% (the median by which the solid metals' calculated surface energies exceed their liquids' measured surface tensions), and were 0.76 J/m² too high on average, most of all on nitrides, SiC and diamond, and their differences were worse than predicting none (1.04 against 0.54 J/m²). The dipole is unchecked. Where two metals' barriers were calculated to differ by 0.65 eV or more, the measured difference was typically a third of that, so a ranking of metals is the calculation's, and may not hold in real contacts. The 25 electron barriers that were calculated at 0.6 eV or less, with 1.5 eV or more for holes, were 0.5 eV too low on average. About a fifth of the library was added after this comparison: most of its magnets, ordered alloys and semimetals, every crystal of over 24 atoms, and those with Pr, Nd or a noble gas. Eleven electron barriers with those metals, seven of them Cr's, were then 0.77 eV off, or 0.43 without Cr on BN, which was 2.2 eV too low. Three more were stopped unfinished.", "properties": {"electron barrier": {"bar": "missed, with an error in a change of substrate of 0.63 eV, against a bar of 0.40 and 1.31 for predicting no change", "least_change_taken_as_resolved": "0.65 eV"}, "hole barrier": {"bar": "missed, with an error in a change of substrate of 0.80 eV, against a bar of 0.40 and 1.71 for predicting no change", "least_change_taken_as_resolved": "0.8 eV"}}, "failed": {"a barrier's change between two metals on one substrate": "an error of 0.44 eV, against a bar of 0.40 and 0.38 for predicting no change", "work of separation": "an error in a change of 1.04 J/m², against a bar of 0.45 and 0.54 for predicting no change"}}, "known_limit": "Against measurements of liquid metals on crystals with a gap, this method's works of separation did worse than predicting no change. They are those of ideal, clean faces, and can be many times the measured ones, above all on diamond, SiC and nitrides.", "warnings": ["Nothing tests how far the two crystals would react in time, or whether this interface could be grown. Other faces, endings or oxygen contents can give very different values."], "caution": "Some of these results are doubtful; see the notes after them.", "substrate": {"formula": "Na3P", "space_group": "P6_3/mmc", "lattice_lengths_A": [4.899, 4.899, 8.735], "face": "(0001)", "cells_in_the_ending": 1, "outer_planes_before_relaxing": "Na, NaP at 1.5 Å, Na at 2.9 Å", "on_the_relaxed_bare_face": "each element's outermost atom lies at a depth of 0.0 Å for Na and 1.4 Å for P", "hse06_gap_eV": 1.16, "r2scan_rvv10_gap_without_spin_orbit_coupling_eV": 1.0, "spin_orbit_coupling_included": false, "bare_ionisation_energy_eV": 3.0, "bare_electron_affinity_eV": 1.84}, "film": {"formula": "TiRu", "space_group": "Pm-3m", "lattice_lengths_A": [3.064, 3.064, 3.064], "face": "(111)", "cells_in_the_ending": 1, "outer_planes_before_relaxing": "Ru, Ti at 0.9 Å, Ru at 1.8 Å, Ti at 2.7 Å", "on_the_relaxed_bare_face": "each element's outermost atom lies at a depth of 0.0 Å for Ru and 0.7 Å for Ti", "note": "The lattice lengths are the unstrained crystal's, and the bare levels the strained film's.", "bare_work_function_eV": 4.23}, "fit": "4 cells of TiRu(111) on 3 of Na₃P(0001), with [1-10] along [1-100], in 62.4 Å² and 128 atoms; the film is strained by −2.1% and −2.1% in the plane and +2.2% along its normal", "values": {"electron_barrier_eV": -0.38, "hole_barrier_eV": 1.54, "work_of_separation_J_per_m2": 1.76, "shortest_distance_across_A": 2.33, "interface_dipole_eV": 2.77}, "standard_errors": {"electron_barrier_eV": 0.38, "hole_barrier_eV": 0.38, "interface_dipole_eV": 0.38}, "definitions": {"electron_barrier_eV": "The substrate's conduction edge less the Fermi level.", "hole_barrier_eV": "The Fermi level less the substrate's valence edge.", "work_of_separation_J_per_m2": "The energy to part the interface into two relaxed slabs, with the film still strained.", "shortest_distance_across_A": "The shortest distance between an atom of the substrate and one of the film.", "interface_dipole_eV": "How far joining raises the film's levels against the substrate's, from where a common vacuum level puts them.", "standard_errors": "Rough allowances for tied endings, a field in a slab, charge in r²SCAN's bands or a semimetal's gap on the k-mesh. They aren't statistical, and leave out the method's own error."}, "search": ["the learned potential PET-MAD, with D3's dispersion, relaxed 32 placings of 2 pairs of endings, and has a work of separation of 1.96 J/m² for this one", "Na₃P ends, before relaxing and in one cell of its face, in Na, NaP at 1.5 Å, Na at 2.9 Å", "TiRu ends, before relaxing and in one cell of its face, in Ru, Ti at 0.9 Å, Ru at 1.8 Å, Ti at 2.7 Å"], "other_endings": ["in the same DFT with TiRu ending in Ti, Ru at 0.9 Å, Ti at 1.8 Å, Ru at 2.7 Å, which ranks 0.79 J/m² behind: electron barrier −0.50 eV, hole barrier 1.66 eV, dipole +2.10 eV and work of separation 1.01 J/m², with a bare work function of 3.44 eV for TiRu and Ti–P nearest across (its joined cell's furthest atom, of Na, moved 0.94 Å; less sure, for charge in r²SCAN's own bands and a negative barrier)"], "bonding": "shortest distance across 2.33 Å (Ru–P, the film's atom first); contacts within 1.17 times their covalent radii and 0.7 Å of both atoms' shortest: Ru–P 8.0 per nm² at 2.33–2.91 Å, Ti–P 6.4 per nm² at 2.39–2.81 Å, Ru–Na 19.2 per nm² at 2.73–3.33 Å, Ti–Na 8.0 per nm² at 3.06–3.45 Å", "structure": {"cell_A": [[0.0, 8.485, 0.0], [-7.349, -4.243, 0.0], [0.0, 0.0, 51.2]], "symbols": "Na Na P Na Na Na P Na Na Na P Na Na Na P Na Na Na P Na Na Na P Na Na Na P Na Na Na P Na Na Na P Na Na Na P Na Na Na P Na Na Na P Na Na Na P Na Na Na P Na Na Na P Na Na Na P Na Na Na P Na Na Na P Na Ti Ru Ti Ru Ti Ru Ti Ru Ti Ru Ti Ru Ti Ru Ti Ru Ti Ru Ti Ru Ti Ru Ti Ru Ti Ru Ti Ru Ti Ru Ti Ru Ti Ru Ti Ru Ti Ru Ti Ru Ti Ru Ti Ru Ti Ru Ti Ru Ti Ru Ti Ru Ti Ru Ti Ru", "substrate_atoms": 72, "positions_from_the_learned_potential_A": [[-2.45, 1.42, 6.89], [-4.9, 0.0, 8.37], [-4.9, 2.83, 8.31], [-2.46, 1.41, 9.82], [-4.91, 2.83, 11.21], [-4.9, -0.0, 12.68], [-2.45, 1.41, 12.68], [-4.9, 2.83, 14.16], [-2.45, 1.41, 15.58], [-4.9, -0.0, 17.05], [-4.9, 2.83, 17.05], [-2.45, 1.41, 18.52], [-4.9, 2.83, 19.95], [-4.9, -0.0, 21.42], [-2.45, 1.41, 21.42], [-4.9, 2.83, 22.89], [-2.45, 1.41, 24.32], [-4.9, -0.0, 25.79], [-4.9, 2.83, 25.79], [-2.44, 1.42, 27.09], [-4.51, 2.99, 28.6], [-5.73, 0.18, 30.22], [-2.47, 1.39, 30.77], [-3.88, 3.48, 31.53], [-4.9, -2.82, 6.89], [-7.35, 4.24, 8.37], [-0.0, 2.83, 8.31], [-4.91, -2.83, 9.82], [-0.01, 2.83, 11.21], [0.0, 0.0, 12.68], [-4.9, -2.83, 12.68], [-7.35, -1.41, 14.16], [-4.9, -2.83, 15.58], [0.0, 0.0, 17.05], [-7.35, -1.41, 17.05], [-4.9, -2.83, 18.52], [-7.35, -1.41, 19.95], [0.0, 0.0, 21.42], [-4.9, -2.83, 21.42], [-7.35, -1.41, 22.89], [-4.9, -2.83, 24.32], [0.0, 0.0, 25.79], [-7.35, -1.41, 25.79], [-4.88, 5.65, 27.2], [-0.04, 2.42, 28.6], [-7.08, 3.4, 30.22], [-4.9, 5.64, 30.14], [-7.3, -2.66, 31.5], [-7.35, 1.42, 6.89], [-2.45, 4.24, 8.37], [-2.45, -1.41, 8.31], [-0.01, 5.65, 9.82], [-2.46, -1.41, 11.21], [-2.45, 4.24, 12.68], [0.0, 5.66, 12.68], [-2.45, 7.07, 14.16], [0.0, 5.66, 15.58], [-2.45, 4.24, 17.05], [-2.45, 7.07, 17.05], [0.0, 5.66, 18.52], [-2.45, 7.07, 19.95], [-2.45, 4.24, 21.42], [0.0, 5.66, 21.42], [-2.45, 7.07, 22.89], [0.0, 5.66, 24.32], [-2.45, 4.24, 25.79], [-2.45, 7.07, 25.79], [-0.0, 5.65, 27.21], [-2.77, -1.13, 28.63], [-1.89, 4.87, 30.21], [-0.01, 5.63, 32.24], [-3.56, -0.89, 31.53], [-2.46, 1.39, 44.31], [-1.24, 7.75, 43.42], [-3.69, -0.73, 42.7], [-2.46, 1.39, 41.71], [-1.24, 7.75, 40.84], [-3.69, -0.73, 39.92], [-2.46, 1.39, 39.02], [-1.24, 7.75, 38.12], [-3.69, -0.73, 37.21], [-2.46, 1.39, 36.33], [-1.25, 7.76, 35.4], [-3.67, -0.72, 34.56], [-2.46, 1.38, 33.5], [-1.15, 7.65, 32.88], [-2.46, 5.63, 44.31], [-1.24, 3.51, 43.42], [-3.69, 3.51, 42.7], [-2.46, 5.63, 41.71], [-1.24, 3.51, 40.84], [-3.69, 3.51, 39.92], [-2.46, 5.63, 39.02], [-1.24, 3.51, 38.12], [-3.69, 3.51, 37.21], [-2.47, 5.63, 36.33], [-1.24, 3.5, 35.4], [-3.68, 3.48, 34.56], [-2.5, 5.61, 33.57], [-1.2, 3.63, 32.88], [-6.14, -0.73, 44.31], [-4.91, 5.63, 43.42], [-0.01, 1.39, 42.7], [-6.14, -0.73, 41.71], [-4.91, 5.63, 40.84], [-0.01, 1.39, 39.92], [-6.14, -0.73, 39.02], [-4.91, 5.63, 38.12], [-0.02, 1.39, 37.21], [-6.13, -0.74, 36.33], [-4.92, 5.63, 35.41], [-0.05, 1.39, 34.56], [-6.1, -0.77, 33.57], [-4.92, 5.63, 32.75], [-6.14, 3.51, 44.31], [-4.91, 1.39, 43.42], [-0.01, 5.63, 42.7], [-6.14, 3.51, 41.71], [-4.91, 1.39, 40.84], [-0.01, 5.63, 39.92], [-6.14, 3.51, 39.02], [-4.91, 1.39, 38.12], [-0.01, 5.63, 37.24], [-6.14, 3.51, 36.33], [-4.9, 1.39, 35.39], [-0.01, 5.63, 34.62], [-6.14, 3.55, 33.57], [-5.03, 1.36, 32.89]], "relaxed_positions_A": [[-2.45, 1.42, 6.89], [-4.9, 0.0, 8.37], [-4.9, 2.83, 8.31], [-2.46, 1.41, 9.82], [-4.91, 2.83, 11.21], [-4.9, 0.0, 12.68], [-2.45, 1.41, 12.68], [-4.9, 2.83, 14.16], [-2.45, 1.41, 15.58], [-4.9, 0.0, 17.05], [-4.9, 2.83, 17.05], [-2.45, 1.41, 18.52], [-4.9, 2.83, 19.95], [-4.9, 0.0, 21.42], [-2.45, 1.41, 21.42], [-4.9, 2.83, 22.89], [-2.45, 1.41, 24.32], [-4.9, 0.0, 25.79], [-4.9, 2.83, 25.79], [-2.46, 1.41, 27.12], [-4.72, 3.06, 28.62], [-5.73, 0.23, 30.55], [-2.41, 1.44, 31.72], [-4.04, 3.49, 31.68], [-4.9, -2.82, 6.89], [-7.35, 4.24, 8.37], [-0.0, 2.83, 8.31], [-4.91, -2.83, 9.82], [-0.01, 2.83, 11.21], [0.0, 0.0, 12.68], [-4.9, -2.83, 12.68], [-7.35, -1.41, 14.16], [-4.9, -2.83, 15.58], [0.0, 0.0, 17.05], [-7.35, -1.41, 17.05], [-4.9, -2.83, 18.52], [-7.35, -1.41, 19.95], [0.0, 0.0, 21.42], [-4.9, -2.83, 21.42], [-7.35, -1.41, 22.89], [-4.9, -2.83, 24.32], [0.0, 0.0, 25.79], [-7.35, -1.41, 25.79], [-4.9, 5.66, 27.19], [0.09, 2.5, 28.64], [-7.18, 3.39, 30.55], [-4.89, 5.65, 30.14], [-7.17, -2.55, 31.7], [-7.35, 1.42, 6.89], [-2.45, 4.24, 8.37], [-2.45, -1.41, 8.31], [-0.01, 5.65, 9.82], [-2.46, -1.41, 11.21], [-2.45, 4.24, 12.68], [0.0, 5.66, 12.68], [-2.45, 7.07, 14.16], [0.0, 5.66, 15.58], [-2.45, 4.24, 17.05], [-2.45, 7.07, 17.05], [0.0, 5.66, 18.52], [-2.45, 7.07, 19.95], [-2.45, 4.24, 21.42], [0.0, 5.66, 21.42], [-2.45, 7.07, 22.89], [0.0, 5.66, 24.32], [-2.45, 4.24, 25.79], [-2.45, 7.07, 25.79], [-0.0, 5.65, 27.32], [-2.76, -1.35, 28.63], [-1.85, 4.82, 30.57], [-0.0, 5.63, 32.65], [-3.49, -0.96, 31.69], [-2.44, 1.41, 44.72], [-1.22, 7.77, 43.83], [-3.67, -0.72, 43.11], [-2.44, 1.4, 42.12], [-1.22, 7.77, 41.25], [-3.67, -0.72, 40.32], [-2.44, 1.4, 39.43], [-1.22, 7.77, 38.53], [-3.67, -0.73, 37.61], [-2.45, 1.4, 36.77], [-1.21, 7.75, 35.81], [-3.66, -0.73, 34.99], [-2.46, 1.38, 34.11], [-1.14, 7.71, 33.28], [-2.44, 5.65, 44.72], [-1.22, 3.52, 43.83], [-3.67, 3.53, 43.11], [-2.44, 5.65, 42.12], [-1.22, 3.53, 41.25], [-3.67, 3.52, 40.32], [-2.44, 5.65, 39.43], [-1.22, 3.52, 38.53], [-3.67, 3.53, 37.61], [-2.44, 5.64, 36.73], [-1.22, 3.52, 35.81], [-3.68, 3.51, 34.99], [-2.49, 5.63, 33.94], [-1.22, 3.6, 33.27], [-6.12, -0.72, 44.72], [-4.89, 5.65, 43.83], [0.01, 1.4, 43.11], [-6.12, -0.72, 42.12], [-4.89, 5.65, 41.25], [0.01, 1.4, 40.32], [-6.12, -0.72, 39.43], [-4.89, 5.65, 38.53], [0.01, 1.4, 37.61], [-6.13, -0.72, 36.73], [-4.9, 5.64, 35.79], [-0.0, 1.4, 34.99], [-6.09, -0.76, 33.94], [-4.88, 5.65, 33.16], [-6.12, 3.53, 44.72], [-4.89, 1.4, 43.83], [0.01, 5.65, 43.11], [-6.12, 3.52, 42.12], [-4.89, 1.4, 41.25], [0.01, 5.65, 40.32], [-6.12, 3.52, 39.43], [-4.89, 1.4, 38.53], [0.0, 5.64, 37.66], [-6.13, 3.51, 36.73], [-4.91, 1.4, 35.81], [-0.0, 5.63, 34.99], [-6.11, 3.56, 33.92], [-4.99, 1.35, 33.28]], "largest_force_eV_per_A": 0.045}, "notes_on_the_results": {"warnings": ["The Fermi level has reached r²SCAN's own conduction band, whose carriers hold it back, so the barriers are less sure. The edges are read just behind the relaxed atoms.", "A negative barrier's size isn't reliable, since the edges were corrected after the charge had settled, and the k-mesh misses the band's extremum. It means that there is little or no barrier, and that the other is about the gap.", "The joined cell has rearranged, moving an atom of P in Na₃P by 2.5 Å, and another search could end elsewhere.", "The crystals have begun to react or mix, and the values include that. These atoms have lost at least half of their shortest bonds to their own crystal, and are bonded to the other: 1 P of Na₃P (from Na to Ti) and 1 P of Na₃P (from Na to Ru)."]}, "run_times": ["structure search with the learned potential PET-MAD and D3 (128 atoms): 309 s on 16 vCPUs (AMD EPYC).", "r²SCAN+rVV10 potentials and edges of a bulk crystal in our DFT code (8 atoms): 24 s on 16 vCPUs (Intel Xeon).", "HSE06 band edges of a bulk crystal in our DFT code (8 atoms): 6 s on 16 vCPUs (AMD EPYC).", "r²SCAN+rVV10 relaxation of a slab in our DFT code, 5 runs (56 to 128 atoms): 44 to 792 s each on 16 vCPUs (AMD EPYC, Intel Xeon).", "r²SCAN+rVV10 single point of a slab in our DFT code, 5 runs (56 to 128 atoms): 48 to 325 s each on 16 vCPUs (AMD EPYC, Intel Xeon)."]}